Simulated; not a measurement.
{"formula": "Ag4ZnPd3O8", "space_group": "C2/m", "property": "Bader charges", "method": {"name": "r²SCAN, with Bader's analysis of the density", "program": "our DFT code", "known_error": "In our tests on over 100 crystals, our DFT code's and VASP's mean charges of an element differed by 0.01 e in the median, and by about 0.3 e at most, in perchlorates, where our DFT code's match a calculation with all the electrons."}, "notes": ["Sites are numbered by element in the order of the structure's list, and are given only where an element's atoms differ by 0.05 e or more.", "A Bader charge is not an oxidation state: in a salt it's usually smaller, and in an alloy it also counts how the atoms share the space.", "Our own script averages the atoms' charges, and gives any maximum of the density on a bond between two like atoms of a non-metal or metalloid to those atoms.", "Electrons between the atoms, as in an electride, count as an atom's unless the density has a maximum there.", "The remaining notes are on the crystal's structure and ground state.", "Without a U, r²SCAN can turn an insulating oxide or halide with moments into a metal.", "r²SCAN can give a metal moments that are too large, or that the real one lacks, and can choose the wrong order."], "caution": "The crystal's structure or ground state is in some doubt; see the notes after the results.", "values": {"mean_charges_e": {"Ag": 0.52, "Zn": 1.37, "Pd": 1.35, "O": -0.94}, "charges_of_unlike_sites_e": {"Pd1": 1.25, "Pd2": 1.4, "O1": -0.95, "O2": -0.89, "O3": -0.96}, "mean_basin_volumes_Å3": {"Ag": 19.3, "Zn": 8.9, "Pd": 11.8, "O": 10.9}}, "structure": {"cell": {"a": 10.869, "b": 6.168, "c": 7.176, "beta": 119.62}, "sites": [["Ag", "2a", 0, 0, 0], ["Ag", "2b", 0, 0.5, 0], ["Ag", "4e", 0.25, 0.25, 0], ["Zn", "2c", 0, 0, 0.5], ["Pd", "2d", 0, 0.5, 0.5], ["Pd", "4f", 0.25, 0.25, 0.5], ["O", "4i", 0.1158, 0, 0.334], ["O", "4i", 0.375, 0, 0.6736], ["O", "8j", 0.14, 0.2572, 0.6613]], "relaxed_in": "r²SCAN", "starting_structure": "a guess, made by putting other elements into another crystal's structure, and relaxing or resizing it with learned potentials"}, "ground_state": {"method": "r²SCAN", "program": "our DFT code", "energy_above_hull_meV_per_atom": 11, "magnetic_order": "ferromagnetic", "kind_of_order_is_decided_in_this_method": false}, "notes_on_the_results": {"notes": ["The remaining notes are on the crystal's structure and ground state.", "The crystal's relaxation began in space group R-3m with 16 atoms in the primitive cell, and didn't keep that symmetry.", "The magnetic order is undecided, since the orders that were compared may have ended in different structures or states."]}, "run_times": {"this_property": ["Our DFT code, r²SCAN single point with Bader charges (16 atoms, 1,350 k-points, spin-polarised): 3.1 min on 16 vCPUs (AMD EPYC)."]}}